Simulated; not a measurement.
{"formula": "CaGa3CmO7", "space_group": "P2_1", "property": "Bader charges", "method": {"name": "r²SCAN, with Bader's analysis of the density", "program": "our DFT code", "known_error": "In our tests on over 100 crystals, our DFT code's and VASP's mean charges of an element differed by 0.01 e in the median, and by about 0.3 e at most, in perchlorates, where our DFT code's match a calculation with all the electrons."}, "notes": ["Sites are numbered by element in the order of the structure's list, and are given only where an element's atoms differ by 0.05 e or more.", "A Bader charge is not an oxidation state: in a salt it's usually smaller, and in an alloy it also counts how the atoms share the space.", "Our own script averages the atoms' charges, and gives any maximum of the density on a bond between two like atoms of a non-metal or metalloid to those atoms.", "The values leave out spin–orbit coupling.", "The remaining notes are on the crystal's structure and ground state.", "Nearly all the compounds of Cm from which the hull is built are copies of like elements' compounds, so a missing competing phase is likelier than usual.", "The gap in r²SCAN is typically 20 to 30% too narrow, by our tests.", "With spin–orbit coupling a gap in r²SCAN is usually too narrow, so it needn't be nearer the real one than the gap without.", "r²SCAN can choose the wrong magnetic order, or give one to a crystal that really has none."], "caution": "The crystal's structure or ground state is in some doubt; see the notes after the results.", "structure": {"cell": {"a": 5.23, "b": 7.872, "c": 7.9, "beta": 89.32}, "sites": [["Ca", "2a", 0.028, 0, 0.4242], ["Ga", "2a", 0.4707, 0.7977, 0.6029], ["Ga", "2a", 0.4635, 0.5105, 0.891], ["Ga", "2a", 0.5088, 0.1542, 0.761], ["Cm", "2a", 0, 0.3119, 0.0939], ["O", "2a", 0.1925, 0.0164, 0.105], ["O", "2a", 0.1862, 0.2988, 0.3794], ["O", "2a", 0.2953, -0.0121, 0.6826], ["O", "2a", 0.2641, 0.5808, 0.0787], ["O", "2a", 0.3029, 0.3035, 0.8756], ["O", "2a", 0.31, 0.7684, 0.4003], ["O", "2a", 0.2999, 0.6356, 0.7296]], "relaxed_in": "r²SCAN", "starting_structure": "a guess, made by putting other elements into another crystal's structure, with its cell estimated from like compounds, by learned potentials and a fit to DFT's volumes"}, "values": {"mean_charges_e": {"Ca": 1.65, "Ga": 1.89, "Cm": 2.2, "O": -1.36}, "charges_of_unlike_sites_e": {"Ga1": 1.87, "Ga2": 1.87, "Ga3": 1.92}, "mean_basin_volumes_Å3": {"Ca": 13.0, "Ga": 8.8, "Cm": 17.5, "O": 15.1}}, "ground_state": {"method": "r²SCAN", "program": "our DFT code", "energy_above_hull_meV_per_atom": 21, "magnetic_order": "antiferromagnetic", "kind_of_order_is_decided_in_this_method": false}, "notes_on_the_results": {"notes": ["The remaining notes are on the crystal's structure and ground state.", "The magnetic order is undecided, since the lowest states are too close to rank with confidence.", "The gap depends on the order: in r²SCAN and on the same k-points, another state, with a net moment of 7.0 μB per formula unit, has a gap that is 0.13 eV narrower."]}, "run_times": {"this_property": ["Our DFT code, r²SCAN single point with Bader charges (24 atoms, 126 k-points, spin-polarised): 3.4 min on 16 vCPUs (Intel Xeon)."]}}